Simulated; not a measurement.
{"property": "nucleation of a metal on a surface: a small cluster, flat against heaped", "metal": "Ta", "atoms": 4, "substrate": "a free monolayer of MoS₂, with one top S in 16 missing", "series": ["Ta clusters on a free monolayer of MoS₂, with one top S in 16 missing, by the number of atoms", "Clusters of 4 atoms on a free monolayer of MoS₂, with one top S in 16 missing, by the metal", "Clusters of 4 Ta atoms, by the substrate"], "slab": "The sheet has the bulk crystal's lattice, and one atom is held so that it can't drift. Its cell has 47 atoms.", "method": "Plane-wave PAW DFT, with a dipole correction, a 2×2 k-mesh and 0.03 eV of Gaussian smearing, from which the energies are extrapolated to none. r²SCAN+rVV10 (cutoff 450 eV) chose the structures. PBEsol (420 eV) and rev-vdW-DF2 (420 eV) relaxed those again wherever they give a value, with no wider search. All are on r²SCAN+rVV10's lattice. HSE06+D3(BJ) (420 eV) gives single points on r²SCAN+rVV10's structures. In the DFT code each final energy had a search for lower electronic states with collinear spins, which doesn't try every magnetic order. There is no spin–orbit, zero-point or thermal term, and no vibrations were calculated. The free atom is in each method's lowest state, which needn't be the real atom's.", "search": "The learned potentials PET-MAD-S v1.6.0 and PET-OMat-S v1.0.0 (with D3) and a third one relaxed 450 random, grown and altered starts, and any that split or came within 4.3 Å of its periodic image was dropped. r²SCAN+rVV10 at 450 eV on a 1×1 k-mesh shifted off Γ began to relax 19 of their low structures, and went on with 4, of which 3 had the full settings. A potential also chose some of the relaxations' steps, but every structure here ends on DFT's own forces (at most 0.06 eV/Å, or 0.08 in the other relaxed methods).", "definitions": "A cluster is heaped if an atom sits on top of others, or stands over 1.2 Å above one and clearly further from the slab, so an upright one counts. Any other is called flat, and can be tilted, puckered or even three-dimensional. Either may be a saddle. One under which a bond of the slab has parted counts apart, as reacted. Reactions, alloying and defects weren't searched for. But for their difference, the energies are of the lower of flat and heaped, and a positive binding is a gain.", "known_errors": "This method missed our own marks against measurements. In r²SCAN+rVV10, dimers' binding on metals had a median error of 47% (0.09 eV; always guessing the measured median gives 34%), too strong in 6 of 14, with the right sign in 10 of 11 changes over 0.1 eV. Lone atoms' binding, nearly all on metals, had a median error of 26% (0.53 eV; always guessing the measured median gives 15%), too strong in 21 of 26, with the right sign in 48 of 62 changes over 0.1 eV. Whether the flat cluster of six is the lower gave the observed wetting in 50 of 59 pairs, and wrongly said 'wets' in 9 and 'does not wet' in 0, while guessing that metals alone are wetted gets 50. No nitride, silica or passivated face was among these. A search of twice the effort from another seed, on 25 random pairs of this sort, ended over 0.1 eV lower for 8 of 129 structures and as much higher for 1 (by at most 1.2 eV, or 11% of that one's binding against free atoms). It found 6 forms that the first hadn't, and missed 3. With a denser mesh (and a metal one layer thicker) or a wider sheet, the binding per atom of 12 clusters of four against free atoms moved by at most 0.09 eV (2%). Heaped less flat moved by at most 0.11 eV (10% of its mean size), but for one case whose new search missed the lowest heap, by 2.0 eV.", "doubts": ["The lone adatom sits in the cell's one vacancy, so a binding against lone adatoms or smaller clusters sets one cluster on one vacancy against parts that each have their own. It's far weaker than the binding of an atom that arrives over the perfect sheet, and a negative value doesn't mean that the atoms repel.", "Some of these results are doubtful; see the notes after them."], "note": "Its flat form's atoms differ in height by 1.2 Å, so that form isn't a level layer.", "energies_eV": {"heaped less flat, for the whole cluster (positive if flat is lower)": {"r²SCAN+rVV10": 0.89, "PBEsol": 0.93, "rev-vdW-DF2": 0.57, "HSE06+D3(BJ)": 1.14}, "binding per atom, against lone adatoms": {"r²SCAN+rVV10": -0.3, "PBEsol": -0.09, "rev-vdW-DF2": -0.18, "HSE06+D3(BJ)": -0.54}, "binding of the last atom, against a lone adatom": {"r²SCAN+rVV10": 0.23, "PBEsol": 0.52, "rev-vdW-DF2": 0.27}, "energy per atom over the bulk metal": {"r²SCAN+rVV10": 2.33, "PBEsol": 2.23, "rev-vdW-DF2": 2.23}, "binding per atom, against free atoms": {"r²SCAN+rVV10": 5.98, "PBEsol": 6.71, "rev-vdW-DF2": 6.02, "HSE06+D3(BJ)": 6.1}, "binding against two clusters, of 2 and 2 atoms": {"r²SCAN+rVV10": 0.83, "PBEsol": 1.11, "rev-vdW-DF2": 0.92, "HSE06+D3(BJ)": 0.54}}, "agreement_on_the_sign": {"heaped less flat, for the whole cluster (positive if flat is lower)": "all 4 methods agree", "binding per atom, against lone adatoms": "all 4 methods agree"}, "reacted_over_the_lowest_intact_in_r²SCAN+rVV10_eV": -3.75, "structures_in_r²SCAN+rVV10": {"surface_cell_ang": [[12.69, 0.0], [-6.35, 10.99]], "flat": {"shape": "planar", "raised_atoms": 0, "distances_between_neighbours_ang": [2.56, 2.57, 2.64, 2.65, 2.72], "each_atom's_nearest_in_the_slab_ang": ["S 2.34, S 2.64", "S 2.61, S 2.62, Mo 2.64, Mo 2.95, Mo 2.96", "S 2.33, S 2.64", "S 2.35, S 2.35, S 2.58"], "heights_over_the_clean_slab's_highest_atom_but_H_ang": [1.59, 0.41, 1.59, 1.49], "largest_move_of_a_slab_atom_but_H_ang": 0.31, "bader_charge_e": 2.55, "atoms'_Hirshfeld_moments_muB": [0.0, 0.2, 0.0, 1.0], "moment_of_the_cell_muB": 2.0, "highest_filled_and_lowest_empty_level_on_the_mesh_from_the_vacuum_eV": [-4.13, -3.89], "binding_within_the_cluster_lifted_off_and_frozen_eV": 13.7, "binding_of_that_frozen_cluster_to_the_slab_eV": 10.2, "distance_to_its_periodic_image_ang": 9.4, "atoms_from_its_middle_ang": ["Ta 1.36 -0.11 0.32", "Ta 0.00 -1.94 -0.86", "Ta -1.36 -0.11 0.32", "Ta 0.00 2.16 0.22"], "nearest_slab_atoms_ang": ["S -1.70 1.56 -1.28", "S 1.71 1.56 -1.28", "S 0.00 4.25 -1.30", "S -1.53 -3.98 -1.44", "S 1.53 -3.98 -1.44", "S -3.10 -1.27 -1.29", "S 3.11 -1.27 -1.29", "Mo 0.00 -3.20 -3.18", "Mo -1.52 -0.39 -2.86", "Mo 1.52 -0.39 -2.86", "Mo 0.00 2.40 -2.91"]}, "heaped": {"shape": "three-dimensional", "raised_atoms": 1, "distances_between_neighbours_ang": [2.56, 2.57, 2.58, 2.58, 2.7, 2.76], "each_atom's_nearest_in_the_slab_ang": ["S 2.55, S 2.55, Mo 2.68", "S 2.46, S 2.65", "S 4.40", "S 2.46, S 2.64"], "heights_over_the_clean_slab's_highest_atom_but_H_ang": [0.68, 1.82, 3.41, 1.82], "largest_move_of_a_slab_atom_but_H_ang": 0.28, "bader_charge_e": 1.81, "atoms'_Hirshfeld_moments_muB": [0.1, -0.3, 0.6, -0.3], "moment_of_the_cell_muB": 0.0, "highest_filled_and_lowest_empty_level_on_the_mesh_from_the_vacuum_eV": [-3.92, -3.53], "binding_within_the_cluster_lifted_off_and_frozen_eV": 15.56, "binding_of_that_frozen_cluster_to_the_slab_eV": 7.45, "distance_to_its_periodic_image_ang": 10.0, "atoms_from_its_middle_ang": ["Ta 0.90 0.51 -1.25", "Ta -0.06 -1.59 -0.11", "Ta 0.56 0.33 1.48", "Ta -1.40 0.75 -0.11"], "nearest_slab_atoms_ang": ["S -2.98 0.04 -1.86", "S -1.46 -2.61 -1.86", "S 3.33 0.14 -1.93", "S 1.79 2.81 -1.94", "S -1.36 2.80 -1.78", "S 1.74 -2.58 -1.78", "Mo 1.89 1.09 -3.68", "Mo 0.20 -1.66 -3.37", "Mo -1.34 1.00 -3.37"]}, "reacted": {"shape": "planar", "distances_between_neighbours_ang": [2.52, 3.14, 3.25], "each_atom's_nearest_in_the_slab_ang": ["S 2.44, S 2.48, Mo 2.58, S 2.59, Mo 2.62, Mo 2.78", "S 2.29, S 2.44, S 2.48, S 2.49", "S 2.50, S 2.51, S 2.51, S 2.65, Mo 2.79", "S 2.41, S 2.44, S 2.55, S 2.58, Mo 2.62"], "heights_over_the_clean_slab's_highest_atom_but_H_ang": [0.23, 1.63, 0.73, 0.39], "slab_bonds_parted": {"Mo–S": 7}, "largest_move_of_a_slab_atom_but_H_ang": 2.98, "bader_charge_e": 5.19, "atoms'_Hirshfeld_moments_muB": [0.0, 0.0, 0.0, -0.1], "moment_of_the_cell_muB": 0.0, "highest_filled_and_lowest_empty_level_on_the_mesh_from_the_vacuum_eV": [-4.46, -4.18], "distance_to_its_periodic_image_ang": 6.4, "atoms_from_its_middle_ang": ["Ta 2.37 3.18 -0.51", "Ta -2.59 -1.17 0.88", "Ta -0.61 -2.44 -0.02", "Ta 0.84 0.44 -0.35"], "nearest_slab_atoms_ang": ["S -2.15 -3.24 1.78", "S -0.41 -0.33 1.56", "S -0.01 2.86 -0.10", "S 3.24 0.86 -0.46", "S -4.43 -2.03 -0.55", "S -2.74 0.84 -0.57", "S 1.80 -1.92 -0.50", "S 0.31 -4.70 -0.63", "Mo 1.99 1.67 -2.57", "S 4.94 3.48 -0.67", "Mo 3.57 4.39 -2.51", "Mo 0.38 -1.13 -2.40", "Mo 0.49 4.31 -2.22", "Mo -1.24 -3.88 -2.33", "Mo -1.01 1.59 -2.12", "Mo -2.75 -1.14 -2.04", "S 3.49 6.10 -0.81"]}}, "states_in_HSE06+D3(BJ)": {"flat": {"moment_of_the_cell_muB": 0.0, "highest_filled_and_lowest_empty_level_on_the_mesh_from_the_vacuum_eV": [-3.83, -3.17]}, "heaped": {"moment_of_the_cell_muB": 0.0, "highest_filled_and_lowest_empty_level_on_the_mesh_from_the_vacuum_eV": [-3.97, -3.24]}, "clean slab": {"band_edges_from_the_vacuum_on_a_3x3_mesh_through_Gamma_eV": [-6.25, -4.62]}, "D3's_part_of_heaped_less_flat_which_can_jump_with_coordination_eV": 0.36}, "lone_adatom": {"binding_against_the_free_atom_eV": {"r²SCAN+rVV10": 6.28, "PBEsol": 6.8, "rev-vdW-DF2": 6.21, "HSE06+D3(BJ)": 6.64}, "in_r²SCAN+rVV10": {"each_atom's_nearest_in_the_slab_ang": ["Mo 2.59, Mo 2.59, S 2.63, S 2.64, Mo 2.90"], "heights_over_the_clean_slab's_highest_atom_but_H_ang": [0.29], "largest_move_of_a_slab_atom_but_H_ang": 0.2, "bader_charge_e": 0.95, "atoms'_Hirshfeld_moments_muB": [0.8], "moment_of_the_cell_muB": 1.0, "highest_filled_and_lowest_empty_level_on_the_mesh_from_the_vacuum_eV": [-4.46, -4.0]}}, "free_atom's_unpaired_electrons": {"r²SCAN+rVV10": 3.0, "PBEsol": 3.0, "rev-vdW-DF2": 3.0, "HSE06+D3(BJ)": 3.0}, "bulk_metal_cohesive_energy_eV": {"r²SCAN+rVV10": 8.31, "PBEsol": 8.93, "rev-vdW-DF2": 8.26}, "clean_slab_in_r²SCAN+rVV10": {"band_edges_from_the_vacuum_on_a_3x3_mesh_through_Gamma_eV": [-6.02, -4.85]}, "other_runs": "Those of the lone adatom, the clean slab and the other references are in this pair's record of two atoms, and each smaller cluster's in its own.", "notes_on_the_results": {"doubts": ["With 2, 3 and 4 Ta a reacted structure lies lower in r²SCAN+rVV10, so the intact ones that the energies use are only metastable."]}, "run_times": ["relaxations with a learned potential, and not DFT, 5 runs (51 atoms): 1 to 25 s each on one shared H100.", "search for a cluster's structures on the learned potential PET-MAD-S v1.6.0 (51 atoms): 201 s on 8 vCPUs (AMD EPYC).", "search for a cluster's structures on the learned potential PET-OMat-S v1.0.0 (51 atoms): 158 s on 8 vCPUs (AMD EPYC).", "r²SCAN+rVV10 points of a first look at a cluster, in the DFT code, 13 runs (51 atoms): 103 to 576 s each on 8 vCPUs (AMD EPYC, Intel Xeon).", "r²SCAN+rVV10 points of a first look at a cluster (first steps chosen on PET-MAD-S v1.6.0, corrected to them), in the DFT code, 3 runs (51 atoms): 168 to 209 s each on 8 vCPUs (AMD EPYC).", "r²SCAN+rVV10 points of a first look at a cluster (first steps chosen on PET-OMat-S v1.0.0, corrected to them), in the DFT code, 3 runs (51 atoms): 119 to 373 s each on 8 vCPUs (AMD EPYC, AMD EPYC 9755).", "r²SCAN+rVV10 points that relax a cluster (first steps chosen on PET-OMat-S v1.0.0, corrected to them), in the DFT code (51 atoms): 64 s on 8 vCPUs (AMD EPYC).", "r²SCAN+rVV10 points that relax a cluster, in the DFT code, 3 runs (51 atoms): 247 to 466 s each on 8 vCPUs (AMD EPYC, Intel Xeon).", "r²SCAN+rVV10 points that relax a cluster, with the search for lower states (first steps chosen on PET-OMat-S v1.0.0, corrected to them), in the DFT code (51 atoms): 358 s on 16 vCPUs (AMD EPYC).", "r²SCAN+rVV10 points that relax a cluster, with the search for lower states, in the DFT code, 2 runs (51 atoms): 426 to 511 s each on 16 vCPUs (AMD EPYC, Intel Xeon).", "PBEsol points that relax a cluster, with the search for lower states (first steps chosen on PET-OMat-S v1.0.0, corrected to them), in the DFT code (51 atoms): 238 s on 16 vCPUs (Intel Xeon).", "rev-vdW-DF2 points that relax a cluster, with the search for lower states (first steps chosen on PET-OMat-S v1.0.0, corrected to them), in the DFT code (51 atoms): 805 s on 16 vCPUs (Intel Xeon).", "HSE06+D3(BJ) single point of a cluster on its slab, with the search for lower states, in the DFT code, 2 runs (51 atoms): 1,914 to 2,039 s each on 32 vCPUs (Intel Xeon).", "r²SCAN+rVV10 single points of a cluster lifted off its slab, with the search for lower states, in the DFT code, 2 runs (4 atoms): 230 to 415 s each on 8 vCPUs (AMD EPYC, Intel Xeon).", "PBEsol points that relax a cluster, with the search for lower states, in the DFT code (51 atoms): 315 s on 16 vCPUs (AMD EPYC).", "rev-vdW-DF2 points that relax a cluster, with the search for lower states, in the DFT code (51 atoms): 752 s on 16 vCPUs (AMD EPYC 9755)."]}